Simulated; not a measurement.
{"material": "P6/mmm TaB₂(0001) on Pbca HfO₂(010)", "family": "metals on semiconductors and insulators", "design": {"substrate": "HfO2 Pbca", "film": "TaB2", "fit": 1}, "method": "One abrupt interface between two stoichiometric slabs in vacuum, at 0 K, with the film strained to the substrate. Indices are on the axes of each space group's standard setting. Each crystal was relaxed beforehand in r²SCAN+rVV10 in VASP. The learned potential PET-MAD ranked its faces and endings, and with D3 chose the arrangement, and but for magnetic metals and some other magnets set the film's thinning and inner displacements and each slab's far face, which DFT holds as they are. r²SCAN+rVV10 in our DFT code (PAW, 480 eV, dipole correction) relaxed up to 6 Å on each side of the interface, and the same atoms of each slab alone, for up to three pairs of endings. The values are those of the pair with the highest work of separation less the cost of its two cuts, which is the potential's less what the bare slabs gain in DFT. That pair's bare substrate is then looked up in a table, made once beforehand, of the slabs that this library's calculations relaxed for the same cut of that face. The lowest in the same cell and on the same k-mesh is taken, unless one on another mesh, or in a smaller cell that tiles this one, is clearly lower. Any with more paired anions is passed over. The table's slab is run as it stands, in this cell and on this k-mesh, and here it's 0.10 J/m² lower than the search's own. So the work of separation, the substrate's bare levels and the dipole are that slab's. The bare film is the search's own, and may not be its lowest. The field that carries the joined cell's band edges to the interface is still fitted with the search's own slab. Band edges are those of the unstrained bulk crystals in HSE06, plus any spin–orbit shift, lined up by the atoms' potentials in each slab's middle, and followed to the interface along any field there. The spin–orbit shifts of HfO₂ are from r²SCAN in VASP.", "check_against_measurements": {"summary": "The barriers were compared with published measurements on 249 pairs, whatever face was measured and with a pair's two barriers related by its measured gap, and were 0.45 eV off for electrons and 0.53 for holes (root mean square), with the largest misses on wide gaps. Their differences between two substrates under one metal beat predicting none, though for electrons only narrowly without the gaps of over 5 eV, but those between two metals on one substrate didn't: they were 0.44 eV off against 0.38, though 70% of those measured at 0.2 eV or more had the right sign. The works were compared with those of 62 pairs, mostly from liquid drops on ceramics or glass and then raised by 28% (the median by which the solid metals' calculated surface energies exceed their liquids' measured surface tensions), and were 0.76 J/m² too high on average, most of all on nitrides, SiC and diamond, and their differences were worse than predicting none (1.04 against 0.54 J/m²). The dipole is unchecked. Where two metals' barriers were calculated to differ by 0.65 eV or more, the measured difference was typically a third of that, so a ranking of metals is the calculation's, and may not hold in real contacts. The 25 electron barriers that were calculated at 0.6 eV or less, with 1.5 eV or more for holes, were 0.5 eV too low on average. About a fifth of the library was added after this comparison: most of its magnets, ordered alloys and semimetals, every crystal of over 24 atoms, and those with Pr, Nd or a noble gas. Eleven electron barriers with those metals, seven of them Cr's, were then 0.77 eV off, or 0.43 without Cr on BN, which was 2.2 eV too low. Three more were stopped unfinished.", "properties": {"electron barrier": {"bar": "missed, with an error in a change of substrate of 0.63 eV, against a bar of 0.40 and 1.31 for predicting no change", "least_change_taken_as_resolved": "0.65 eV"}, "hole barrier": {"bar": "missed, with an error in a change of substrate of 0.80 eV, against a bar of 0.40 and 1.71 for predicting no change", "least_change_taken_as_resolved": "0.8 eV"}}, "failed": {"a barrier's change between two metals on one substrate": "an error of 0.44 eV, against a bar of 0.40 and 0.38 for predicting no change", "work of separation": "an error in a change of 1.04 J/m², against a bar of 0.45 and 0.54 for predicting no change"}}, "known_limit": "Against measurements of liquid metals on crystals with a gap, this method's works of separation did worse than predicting no change. They are those of ideal, clean faces, and can be many times the measured ones, above all on diamond, SiC and nitrides.", "warnings": ["Nothing tests how far the two crystals would react in time, or whether this interface could be grown. Other faces, endings or oxygen contents can give very different values."], "caution": "Some of these results are doubtful; see the notes after them.", "substrate": {"formula": "HfO2", "space_group": "Pbca", "lattice_lengths_A": [5.037, 9.968, 5.214], "face": "(010)", "cells_in_the_ending": 1, "outer_planes_before_relaxing": "O₂, Hf₂ at 0.9 Å, O₂ at 1.8 Å, O₂ at 2.3 Å", "on_the_relaxed_bare_face": "each element's outermost atom lies at a depth of 0.0 Å for O and 1.1 Å for Hf", "hse06_gap_eV": 5.99, "r2scan_rvv10_gap_without_spin_orbit_coupling_eV": 4.88, "spin_orbit_coupling_included": true, "bare_ionisation_energy_eV": 9.16, "bare_electron_affinity_eV": 3.17}, "film": {"formula": "TaB2", "space_group": "P6/mmm", "lattice_lengths_A": [3.082, 3.082, 3.31], "face": "(0001)", "cells_in_the_ending": 1, "outer_planes_before_relaxing": "Ta, B₂ at 1.7 Å", "on_the_relaxed_bare_face": "each element's outermost atom lies at a depth of 0.0 Å for Ta and 1.5 Å for B", "note": "The lattice lengths are the unstrained crystal's, and the bare levels the strained film's.", "bare_work_function_eV": 4.94}, "fit": "10 cells of TaB₂(0001) on 3 of HfO₂(010), with [1-100] along [001], in 78.8 Å² and 264 atoms; the film is strained by −1.9% and −2.3% in the plane and +2.1% along its normal", "values": {"electron_barrier_eV": 1.31, "hole_barrier_eV": 4.68, "work_of_separation_J_per_m2": 2.7, "shortest_distance_across_A": 2.02, "interface_dipole_eV": 0.46}, "standard_errors": {}, "definitions": {"electron_barrier_eV": "The substrate's conduction edge less the Fermi level.", "hole_barrier_eV": "The Fermi level less the substrate's valence edge.", "work_of_separation_J_per_m2": "The energy to part the interface into two relaxed slabs, with the film still strained.", "shortest_distance_across_A": "The shortest distance between an atom of the substrate and one of the film.", "interface_dipole_eV": "How far joining raises the film's levels against the substrate's, from where a common vacuum level puts them."}, "search": ["the learned potential PET-MAD, with D3's dispersion, relaxed 32 placings of 2 pairs of endings, and has a work of separation of 2.98 J/m² for this one, against its own bare slabs", "HfO₂ ends, before relaxing and in one cell of its face, in O₂, Hf₂ at 0.9 Å, O₂ at 1.8 Å, O₂ at 2.3 Å", "TaB₂ ends, before relaxing and in one cell of its face, in Ta, B₂ at 1.7 Å"], "other_endings": ["with TaB₂ ending in B₂, Ta at 1.7 Å, the search's own cells rank 1.31 J/m² behind in the same DFT, and that pair was taken no further"], "bonding": "shortest distance across 2.02 Å (Ta–O, the film's atom first); contacts within 1.17 times their covalent radii and 0.7 Å of both atoms' shortest: Ta–O 15.2 per nm² at 2.02–2.38 Å, Ta–Hf 1.3 per nm² at 2.95 Å", "structure": {"cell_A": [[0.0, 5.214, 0.0], [-15.111, 0.0, 0.0], [0.0, 0.0, 46.08]], "symbols": "O O Hf Hf O O O O Hf Hf O O O O Hf Hf O O O O Hf Hf O O O O Hf Hf O O O O Hf Hf O O O O Hf Hf O O O O Hf Hf O O O O Hf Hf O O O O Hf Hf O O O O Hf Hf O O O O Hf Hf O O O O Hf Hf O O O O Hf Hf O O O O Hf Hf O O O O Hf Hf O O O O Hf Hf O O O O Hf Hf O O O O Hf Hf O O O O Hf Hf O O O O Hf Hf O O O O Hf Hf O O O O Hf Hf O O O O Hf Hf O O B B Ta B B Ta B B Ta B B Ta B B Ta B B Ta B B Ta B B Ta B B Ta B B Ta B B Ta B B Ta B B Ta B B Ta B B Ta B B Ta B B Ta B B Ta B B Ta B B Ta B B Ta B B Ta B B Ta B B Ta B B Ta B B Ta B B Ta B B Ta B B Ta B B Ta B B Ta B B Ta B B Ta B B Ta B B Ta B B Ta B B Ta B B Ta B B Ta B B Ta", "substrate_atoms": 144, "positions_from_the_learned_potential_A": [[-5.5, 4.41, 6.7], [-8.02, 3.42, 6.69], [-6.38, 2.94, 7.7], [-8.9, 4.88, 7.7], [-7.59, 1.2, 8.51], [-10.11, 1.41, 8.51], [-7.52, 3.92, 9.12], [-5.0, 3.9, 9.12], [-8.8, 2.38, 9.96], [-6.28, 0.23, 9.96], [-9.44, 0.66, 10.9], [-6.92, 1.95, 10.9], [-6.9, 4.57, 11.72], [-9.42, 3.25, 11.72], [-6.27, 2.79, 12.66], [-8.79, 5.03, 12.66], [-5.05, 1.24, 13.57], [-7.57, 1.36, 13.57], [-10.06, 3.97, 14.04], [-7.54, 3.85, 14.04], [-8.84, 2.42, 14.95], [-6.33, 0.18, 14.95], [-8.22, 0.64, 15.89], [-5.7, 1.96, 15.89], [-5.7, 4.57, 16.71], [-8.22, 3.25, 16.71], [-6.33, 2.79, 17.64], [-8.84, 5.03, 17.64], [-7.54, 1.24, 18.56], [-10.06, 1.36, 18.56], [-7.57, 3.97, 19.02], [-5.05, 3.85, 19.02], [-8.79, 2.42, 19.94], [-6.27, 0.18, 19.94], [-9.45, 0.69, 20.94], [-6.96, 1.9, 20.98], [-6.89, 4.55, 21.73], [-9.4, 3.29, 21.7], [-6.25, 2.76, 22.65], [-8.73, 5.08, 22.61], [-5.01, 1.26, 23.59], [-7.51, 1.3, 23.8], [-10.03, 4.03, 23.97], [-7.49, 3.87, 24.09], [-8.89, 2.55, 24.91], [-6.16, 0.07, 24.95], [-7.99, 1.57, 26.47], [-5.43, 1.71, 26.22], [-0.46, 4.41, 6.7], [-2.98, 3.42, 6.69], [-1.35, 2.94, 7.7], [-3.86, 4.88, 7.7], [-2.55, 1.2, 8.51], [-5.07, 1.41, 8.51], [-2.48, 3.92, 9.12], [-15.07, 3.9, 9.12], [-3.77, 2.38, 9.96], [-1.25, 0.23, 9.96], [-4.4, 0.66, 10.9], [-1.88, 1.95, 10.9], [-1.86, 4.57, 11.72], [-4.38, 3.25, 11.72], [-1.23, 2.79, 12.66], [-3.75, 5.03, 12.66], [-0.01, 1.24, 13.57], [-2.53, 1.36, 13.57], [-5.02, 3.97, 14.04], [-2.51, 3.85, 14.04], [-3.81, 2.42, 14.95], [-1.29, 0.18, 14.95], [-3.18, 0.64, 15.89], [-0.66, 1.96, 15.89], [-0.66, 4.57, 16.71], [-3.18, 3.25, 16.71], [-1.29, 2.79, 17.64], [-3.81, 5.03, 17.64], [-2.51, 1.24, 18.56], [-5.02, 1.36, 18.56], [-2.53, 3.97, 19.02], [-0.01, 3.85, 19.02], [-3.75, 2.42, 19.94], [-1.23, 0.18, 19.94], [-4.41, 0.66, 20.92], [-1.89, 1.93, 20.92], [-1.87, 4.53, 21.7], [-4.42, 3.26, 21.7], [-1.17, 2.74, 22.62], [-3.71, 5.03, 22.6], [-15.1, 1.27, 23.81], [-2.45, 1.31, 23.55], [-4.98, 3.92, 24.03], [-2.47, 3.78, 23.99], [-3.74, 2.41, 24.95], [-1.39, 0.05, 24.97], [-3.34, 0.49, 25.6], [-0.34, 2.23, 26.41], [-10.54, 4.41, 6.7], [-13.05, 3.42, 6.69], [-11.42, 2.94, 7.7], [-13.94, 4.88, 7.7], [-12.63, 1.2, 8.51], [-0.03, 1.41, 8.51], [-12.55, 3.92, 9.12], [-10.04, 3.9, 9.12], [-13.84, 2.38, 9.96], [-11.32, 0.23, 9.96], [-14.48, 0.66, 10.9], [-11.96, 1.95, 10.9], [-11.94, 4.57, 11.72], [-14.46, 3.25, 11.72], [-11.3, 2.79, 12.66], [-13.82, 5.03, 12.66], [-10.09, 1.24, 13.57], [-12.6, 1.36, 13.57], [-15.1, 3.97, 14.04], [-12.58, 3.85, 14.04], [-13.88, 2.42, 14.95], [-11.36, 0.18, 14.95], [-13.25, 0.64, 15.89], [-10.74, 1.96, 15.89], [-10.74, 4.57, 16.71], [-13.25, 3.25, 16.71], [-11.36, 2.79, 17.64], [-13.88, 5.03, 17.64], [-12.58, 1.24, 18.56], [-15.1, 1.36, 18.56], [-12.6, 3.97, 19.02], [-10.09, 3.85, 19.02], [-13.82, 2.42, 19.94], [-11.3, 0.18, 19.94], [-14.52, 0.7, 20.99], [-11.94, 1.96, 20.87], [-11.98, 4.58, 21.7], [-14.44, 3.27, 21.74], [-11.3, 2.82, 22.57], [-13.83, 5.06, 22.68], [-10.02, 1.34, 23.61], [-12.54, 1.36, 23.51], [-15.1, 3.96, 24.1], [-12.54, 3.86, 24.05], [-13.78, 2.47, 24.97], [-11.31, 0.18, 24.92], [-13.06, 0.74, 25.8], [-10.58, 1.81, 26.09], [-11.08, 4.96, 39.39], [-12.59, 4.09, 39.38], [-11.08, 3.22, 37.72], [-11.08, 4.96, 36.04], [-12.6, 4.09, 36.04], [-11.08, 3.22, 34.36], [-11.08, 4.96, 32.67], [-12.6, 4.09, 32.67], [-11.08, 3.22, 30.98], [-11.09, 4.97, 29.32], [-12.58, 4.09, 29.34], [-11.07, 3.27, 27.64], [-14.1, 4.96, 39.39], [-0.5, 4.09, 39.38], [-14.11, 3.22, 37.72], [-14.11, 4.96, 36.04], [-0.51, 4.09, 36.04], [-14.11, 3.22, 34.36], [-14.11, 4.96, 32.67], [-0.51, 4.09, 32.67], [-14.1, 3.22, 30.99], [-14.1, 4.95, 29.36], [-0.52, 4.08, 29.37], [-14.14, 3.2, 27.84], [-12.59, 2.35, 39.39], [-14.1, 1.48, 39.38], [-12.6, 0.61, 37.72], [-12.59, 2.35, 36.04], [-14.11, 1.48, 36.04], [-12.6, 0.62, 34.36], [-12.6, 2.35, 32.67], [-14.11, 1.48, 32.67], [-12.58, 0.61, 31.0], [-12.58, 2.34, 29.31], [-14.1, 1.48, 29.37], [-12.65, 0.56, 27.72], [-2.02, 4.96, 39.39], [-3.53, 4.09, 39.38], [-2.02, 3.22, 37.72], [-2.02, 4.96, 36.04], [-3.53, 4.09, 36.04], [-2.02, 3.22, 34.36], [-2.02, 4.96, 32.67], [-3.53, 4.09, 32.67], [-2.03, 3.21, 30.98], [-2.04, 4.94, 29.32], [-3.53, 4.08, 29.29], [-1.95, 3.21, 27.7], [-0.5, 2.35, 39.39], [-2.02, 1.48, 39.38], [-0.51, 0.61, 37.72], [-0.51, 2.35, 36.04], [-2.02, 1.48, 36.04], [-0.51, 0.62, 34.36], [-0.51, 2.35, 32.67], [-2.02, 1.48, 32.67], [-0.52, 0.61, 30.99], [-0.53, 2.34, 29.39], [-2.04, 1.47, 29.32], [-0.51, 0.61, 27.81], [-5.04, 4.96, 39.39], [-6.55, 4.09, 39.38], [-5.04, 3.22, 37.72], [-5.04, 4.96, 36.04], [-6.55, 4.09, 36.04], [-5.04, 3.22, 34.36], [-5.04, 4.96, 32.67], [-6.55, 4.09, 32.67], [-5.02, 3.22, 30.97], [-5.01, 4.97, 29.32], [-6.54, 4.12, 29.35], [-5.07, 3.23, 27.72], [-3.53, 2.35, 39.39], [-5.04, 1.48, 39.38], [-3.53, 0.61, 37.72], [-3.53, 2.35, 36.04], [-5.04, 1.48, 36.04], [-3.53, 0.62, 34.36], [-3.53, 2.35, 32.67], [-5.04, 1.48, 32.67], [-3.53, 0.61, 30.99], [-3.52, 2.34, 29.28], [-5.01, 1.48, 29.31], [-3.49, 0.56, 27.59], [-8.06, 4.96, 39.39], [-9.57, 4.09, 39.38], [-8.06, 3.22, 37.72], [-8.06, 4.96, 36.04], [-9.57, 4.09, 36.04], [-8.06, 3.22, 34.36], [-8.06, 4.96, 32.67], [-9.57, 4.09, 32.67], [-8.07, 3.23, 30.98], [-8.07, 4.98, 29.37], [-9.59, 4.11, 29.31], [-8.04, 3.26, 27.83], [-6.55, 2.35, 39.39], [-8.06, 1.48, 39.38], [-6.55, 0.61, 37.72], [-6.55, 2.35, 36.04], [-8.06, 1.48, 36.04], [-6.55, 0.62, 34.36], [-6.55, 2.35, 32.67], [-8.06, 1.48, 32.67], [-6.54, 0.62, 30.99], [-6.53, 2.36, 29.35], [-8.07, 1.5, 29.37], [-6.57, 0.63, 27.77], [-9.57, 2.35, 39.39], [-11.08, 1.48, 39.38], [-9.57, 0.61, 37.72], [-9.57, 2.35, 36.04], [-11.09, 1.48, 36.04], [-9.57, 0.62, 34.36], [-9.57, 2.35, 32.67], [-11.08, 1.48, 32.67], [-9.58, 0.62, 30.98], [-9.59, 2.37, 29.31], [-11.09, 1.48, 29.29], [-9.57, 0.63, 27.69]], "relaxed_positions_A": [[-5.5, 4.41, 6.7], [-8.02, 3.42, 6.69], [-6.38, 2.94, 7.7], [-8.9, 4.88, 7.7], [-7.59, 1.2, 8.51], [-10.11, 1.41, 8.51], [-7.52, 3.92, 9.12], [-5.0, 3.9, 9.12], [-8.8, 2.38, 9.96], [-6.28, 0.23, 9.96], [-9.44, 0.66, 10.9], [-6.92, 1.95, 10.9], [-6.9, 4.57, 11.72], [-9.42, 3.25, 11.72], [-6.27, 2.79, 12.66], [-8.79, 5.03, 12.66], [-5.05, 1.24, 13.57], [-7.57, 1.36, 13.57], [-10.06, 3.97, 14.04], [-7.54, 3.85, 14.04], [-8.84, 2.42, 14.95], [-6.33, 0.18, 14.95], [-8.22, 0.64, 15.89], [-5.7, 1.96, 15.89], [-5.7, 4.57, 16.71], [-8.22, 3.25, 16.71], [-6.33, 2.79, 17.64], [-8.84, 5.03, 17.64], [-7.54, 1.24, 18.56], [-10.06, 1.36, 18.56], [-7.57, 3.97, 19.02], [-5.05, 3.85, 19.02], [-8.79, 2.42, 19.94], [-6.27, 0.18, 19.94], [-9.41, 0.65, 20.88], [-6.91, 1.95, 20.91], [-6.89, 4.58, 21.7], [-9.38, 3.27, 21.68], [-6.24, 2.8, 22.63], [-8.76, 5.06, 22.61], [-5.01, 1.3, 23.51], [-7.54, 1.34, 23.68], [-10.07, 4.0, 23.94], [-7.52, 3.9, 24.05], [-8.88, 2.54, 24.87], [-6.21, 0.18, 24.86], [-8.05, 1.39, 26.36], [-5.6, 1.87, 26.0], [-0.46, 4.41, 6.7], [-2.98, 3.42, 6.69], [-1.35, 2.94, 7.7], [-3.86, 4.88, 7.7], [-2.55, 1.2, 8.51], [-5.07, 1.41, 8.51], [-2.48, 3.92, 9.12], [-15.07, 3.9, 9.12], [-3.77, 2.38, 9.96], [-1.25, 0.23, 9.96], [-4.4, 0.66, 10.9], [-1.88, 1.95, 10.9], [-1.86, 4.57, 11.72], [-4.38, 3.25, 11.72], [-1.23, 2.79, 12.66], [-3.75, 5.03, 12.66], [-0.01, 1.24, 13.57], [-2.53, 1.36, 13.57], [-5.02, 3.97, 14.04], [-2.51, 3.85, 14.04], [-3.81, 2.42, 14.95], [-1.29, 0.18, 14.95], [-3.18, 0.64, 15.89], [-0.66, 1.96, 15.89], [-0.66, 4.57, 16.71], [-3.18, 3.25, 16.71], [-1.29, 2.79, 17.64], [-3.81, 5.03, 17.64], [-2.51, 1.24, 18.56], [-5.02, 1.36, 18.56], [-2.53, 3.97, 19.02], [-0.01, 3.85, 19.02], [-3.75, 2.42, 19.94], [-1.23, 0.18, 19.94], [-4.37, 0.65, 20.88], [-1.86, 1.96, 20.87], [-1.84, 4.56, 21.68], [-4.39, 3.28, 21.68], [-1.19, 2.77, 22.63], [-3.7, 5.06, 22.63], [-15.1, 1.26, 23.7], [-2.46, 1.36, 23.53], [-5.01, 3.97, 24.01], [-2.48, 3.82, 23.99], [-3.76, 2.46, 25.0], [-1.38, 0.1, 24.99], [-3.39, 0.51, 25.57], [-0.42, 2.01, 26.27], [-10.54, 4.41, 6.7], [-13.05, 3.42, 6.69], [-11.42, 2.94, 7.7], [-13.94, 4.88, 7.7], [-12.63, 1.2, 8.51], [-0.03, 1.41, 8.51], [-12.55, 3.92, 9.12], [-10.04, 3.9, 9.12], [-13.84, 2.38, 9.96], [-11.32, 0.23, 9.96], [-14.48, 0.66, 10.9], [-11.96, 1.95, 10.9], [-11.94, 4.57, 11.72], [-14.46, 3.25, 11.72], [-11.3, 2.79, 12.66], [-13.82, 5.03, 12.66], [-10.09, 1.24, 13.57], [-12.6, 1.36, 13.57], [-15.1, 3.97, 14.04], [-12.58, 3.85, 14.04], [-13.88, 2.42, 14.95], [-11.36, 0.18, 14.95], [-13.25, 0.64, 15.89], [-10.74, 1.96, 15.89], [-10.74, 4.57, 16.71], [-13.25, 3.25, 16.71], [-11.36, 2.79, 17.64], [-13.88, 5.03, 17.64], [-12.58, 1.24, 18.56], [-15.1, 1.36, 18.56], [-12.6, 3.97, 19.02], [-10.09, 3.85, 19.02], [-13.82, 2.42, 19.94], [-11.3, 0.18, 19.94], [-14.47, 0.67, 20.92], [-11.91, 1.98, 20.83], [-11.94, 4.57, 21.68], [-14.42, 3.25, 21.71], [-11.31, 2.8, 22.58], [-13.83, 5.05, 22.69], [-10.03, 1.3, 23.55], [-12.55, 1.35, 23.46], [-15.11, 3.96, 24.06], [-12.56, 3.83, 24.01], [-13.81, 2.44, 24.94], [-11.32, 0.17, 24.91], [-13.1, 0.68, 25.72], [-10.65, 1.92, 25.92], [-11.14, 4.81, 39.39], [-12.65, 3.94, 39.39], [-11.14, 3.07, 37.73], [-11.14, 4.81, 36.05], [-12.65, 3.95, 36.05], [-11.14, 3.08, 34.36], [-11.14, 4.81, 32.67], [-12.65, 3.94, 32.67], [-11.14, 3.07, 30.99], [-11.16, 4.81, 29.3], [-12.64, 3.93, 29.31], [-11.14, 3.08, 27.6], [-14.16, 4.81, 39.39], [-0.56, 3.94, 39.39], [-14.16, 3.07, 37.73], [-14.16, 4.81, 36.05], [-0.56, 3.95, 36.05], [-14.16, 3.08, 34.36], [-14.16, 4.81, 32.67], [-0.56, 3.94, 32.67], [-14.16, 3.07, 31.01], [-14.16, 4.8, 29.35], [-0.58, 3.92, 29.35], [-14.23, 3.05, 27.8], [-12.65, 2.21, 39.39], [-14.16, 1.34, 39.39], [-12.65, 0.47, 37.73], [-12.65, 2.21, 36.05], [-14.16, 1.34, 36.05], [-12.65, 0.47, 34.36], [-12.65, 2.21, 32.67], [-14.16, 1.34, 32.67], [-12.64, 0.47, 31.02], [-12.64, 2.2, 29.29], [-14.16, 1.33, 29.35], [-12.71, 0.42, 27.7], [-2.07, 4.81, 39.39], [-3.58, 3.94, 39.39], [-2.07, 3.07, 37.73], [-2.07, 4.81, 36.05], [-3.59, 3.95, 36.05], [-2.07, 3.08, 34.36], [-2.07, 4.81, 32.67], [-3.58, 3.94, 32.67], [-2.08, 3.07, 31.02], [-2.09, 4.79, 29.3], [-3.58, 3.94, 29.29], [-2.03, 3.04, 27.66], [-0.56, 2.21, 39.39], [-2.07, 1.34, 39.39], [-0.56, 0.47, 37.73], [-0.56, 2.21, 36.05], [-2.07, 1.34, 36.05], [-0.56, 0.47, 34.36], [-0.56, 2.21, 32.67], [-2.07, 1.34, 32.67], [-0.57, 0.46, 31.01], [-0.58, 2.19, 29.37], [-2.09, 1.33, 29.31], [-0.56, 0.47, 27.81], [-5.09, 4.81, 39.39], [-6.6, 3.94, 39.39], [-5.1, 3.07, 37.73], [-5.09, 4.81, 36.05], [-6.61, 3.95, 36.05], [-5.1, 3.08, 34.36], [-5.1, 4.81, 32.67], [-6.61, 3.94, 32.67], [-5.09, 3.08, 30.99], [-5.06, 4.82, 29.31], [-6.6, 3.98, 29.29], [-5.1, 3.07, 27.7], [-3.58, 2.21, 39.39], [-5.09, 1.34, 39.39], [-3.58, 0.47, 37.73], [-3.58, 2.21, 36.05], [-5.1, 1.34, 36.05], [-3.58, 0.47, 34.36], [-3.58, 2.21, 32.67], [-5.1, 1.34, 32.67], [-3.59, 0.47, 31.01], [-3.57, 2.19, 29.27], [-5.07, 1.33, 29.27], [-3.51, 0.4, 27.58], [-8.12, 4.81, 39.39], [-9.63, 3.94, 39.39], [-8.12, 3.07, 37.73], [-8.12, 4.81, 36.05], [-9.63, 3.95, 36.05], [-8.12, 3.08, 34.36], [-8.12, 4.81, 32.67], [-9.63, 3.94, 32.67], [-8.12, 3.08, 30.98], [-8.13, 4.85, 29.3], [-9.65, 3.97, 29.26], [-8.1, 3.08, 27.8], [-6.6, 2.21, 39.39], [-8.12, 1.34, 39.39], [-6.61, 0.47, 37.73], [-6.61, 2.21, 36.05], [-8.12, 1.34, 36.05], [-6.61, 0.47, 34.36], [-6.61, 2.21, 32.67], [-8.12, 1.34, 32.67], [-6.61, 0.47, 31.0], [-6.59, 2.22, 29.32], [-8.13, 1.35, 29.31], [-6.58, 0.53, 27.69], [-9.63, 2.21, 39.39], [-11.14, 1.34, 39.39], [-9.63, 0.47, 37.73], [-9.63, 2.21, 36.05], [-11.14, 1.34, 36.05], [-9.63, 0.47, 34.36], [-9.63, 2.21, 32.67], [-11.14, 1.34, 32.67], [-9.63, 0.48, 31.01], [-9.65, 2.21, 29.27], [-11.14, 1.33, 29.25], [-9.68, 0.51, 27.57]], "largest_force_eV_per_A": 0.065}, "notes_on_the_results": {"warnings": ["Alone, the slab of HfO₂ has rearranged, moving an atom of O by 2.1 Å. Its bare levels are that slab's, and the work is measured against it.", "The method joins the film to the table's slab again only where under 0.5 J/m² of work is left, so this joined cell is the search's own, and may not be the lowest. A lower one would have a higher work, and could have another line-up and dipole.", "The comparison with measurements had each search's own bare slabs and joined cell, so it doesn't test a work that is found this way."]}, "run_times": ["structure search with the learned potential PET-MAD and D3 (264 atoms): 533 s on 16 vCPUs (AMD EPYC).", "r²SCAN+rVV10 potentials and edges of a bulk crystal in our DFT code (24 atoms): 12 s on 16 vCPUs (Intel Xeon).", "HSE06 band edges of a bulk crystal in our DFT code (24 atoms): 25 s on 60 vCPUs (AMD EPYC).", "r²SCAN+rVV10 relaxation of a slab in our DFT code, 5 runs (120 to 264 atoms): 148 to 3,153 s each on 16 vCPUs (AMD EPYC, Intel Xeon).", "r²SCAN+rVV10 single point of a slab in our DFT code, 5 runs (120 to 264 atoms): 29 to 2,189 s each on 16 vCPUs (AMD EPYC, Intel Xeon).", "r²SCAN+rVV10 single point of the table's slab in our DFT code (144 atoms): 178 s on 16 vCPUs (AMD EPYC).", "HSE06 band edges of HfO₂, at listed points and over the zone, in our DFT code (24 atoms): 34 s on 16 vCPUs (AMD EPYC)."]}